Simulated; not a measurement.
{"material": "amorphous Si₉₄Sr₆ oxide", "family": "silicate, aluminate and oxynitride glasses", "design": {"Al": 0, "Mg": 0, "Sr": 6, "La": 0, "Y": 0, "Sc": 0, "Ta": 0, "Ti": 0, "nitrogen": 0}, "nominal_atomic_percent": {"Si": 31.97, "Sr": 2.04, "O": 65.99}, "method": "One small cell of this glass, which a learned potential quenched from the melt. r²SCAN in the DFT code relaxed the atoms without spin, in a cell whose volume the potential had set, and HSE06 was run on the result. A gap lies between a cell's highest filled and lowest empty levels at Γ, so tail and defect states count. The formation energy is from the elements' crystals and O₂ and N₂ molecules, with no correction. The quench is many orders of magnitude faster than any real melt's, and the glass has no hydrogen or pores, so a deposited film may be denser or lighter. This composition may crystallise or unmix when it is really melted.", "check_against_measurements": "None of these values has been checked against measurements.", "atoms_in_the_cell": {"O": 52, "Si": 25, "Sr": 2}, "shows_crystalline_order": false, "formation_energy_ev_per_atom": -2.945, "r2scan_gap_ev": 4.388, "hse06_gap_ev": 5.432, "relaxation": {"converged": true, "steps": 13, "energy_change_ev": -0.176, "largest_force_left_ev_per_angstrom": 0.032}, "structure_from_the_learned_potential": {"cubic_cell_side_angstrom": 10.618, "positions_angstrom": {"O": [[4.222, 4.085, 5.898], [4.049, 8.539, 2.387], [8.693, 7.465, 8.158], [6.577, 0.25, 5.512], [6.273, 7.382, 1.711], [4.226, 0.931, 6.571], [2.125, 10.014, 6.458], [6.563, 6.228, 10.036], [8.142, 4.616, 1.41], [8.605, 2.112, 0.909], [6.343, 1.728, 3.462], [5.941, 8.768, 10.094], [2.977, 0.292, 0.831], [1.668, 7.116, 2.355], [6.148, 10.262, 7.928], [3.092, 2.47, 9.956], [9.136, 6.087, 6.005], [10.405, 1.91, 5.355], [10.281, 8.994, 9.326], [1.067, 4.13, 9.345], [6.454, 4.46, 3.419], [6.467, 9.687, 3.119], [6.053, 3.048, 1.302], [6.977, 7.604, 6.288], [4.193, 3.331, 3.34], [10.602, 1.388, 2.717], [0.389, 10.088, 4.479], [4.776, 9.045, 6.033], [1.796, 1.905, 7.091], [0.483, 6.5, 8.302], [0.45, 4.135, 6.812], [0.47, 5.795, 4.374], [9.01, 4.147, 4.023], [10.608, 8.576, 6.704], [4.661, 6.527, 6.587], [3.025, 0.189, 8.772], [9.944, 10.466, 0.785], [7.891, 10.472, 9.799], [1.988, 3.216, 4.805], [1.844, 7.945, 4.868], [5.036, 4.672, 8.456], [0.584, 2.236, 0.332], [2.3, 4.298, 1.066], [3.001, 5.582, 4.04], [8.375, 8.19, 0.333], [5.255, 0.756, 10.086], [7.249, 3.695, 9.715], [2.648, 5.324, 7.607], [7.359, 5.297, 7.652], [8.593, 0.407, 3.968], [5.553, 7.369, 4.162], [8.521, 6.396, 3.432]], "Si": [[5.545, 8.356, 2.852], [8.001, 6.608, 6.998], [1.724, 6.64, 3.863], [1.129, 5.022, 8.029], [5.462, 7.615, 5.74], [10.12, 0.84, 4.175], [10.085, 1.457, 1.162], [9.524, 5.638, 4.534], [3.336, 4.046, 4.531], [2.77, 0.631, 7.259], [3.586, 0.916, 10.153], [6.843, 7.629, 0.21], [4.164, 5.119, 7.155], [7.534, 3.303, 0.638], [5.721, 3.083, 2.897], [6.283, 10.262, 9.516], [6.986, 0.348, 3.975], [9.11, 9.528, 10.344], [1.068, 9.138, 5.655], [6.542, 4.968, 8.994], [0.98, 2.809, 6.017], [10.258, 7.876, 8.133], [7.955, 4.916, 2.986], [5.42, 10.445, 6.523], [1.802, 3.301, 10.567]], "Sr": [[1.855, 9.533, 2.194], [3.716, 6.023, 1.57]]}}, "structure_relaxed_by_dft": {"cubic_cell_side_angstrom": 10.618, "positions_angstrom": {"O": [[4.195, 4.152, 5.925], [4.141, 8.533, 2.312], [8.64, 7.516, 8.074], [6.65, 0.258, 5.634], [6.366, 7.328, 1.759], [4.255, 0.891, 6.573], [2.062, 10.107, 6.441], [6.544, 6.269, 10.049], [8.162, 4.599, 1.438], [8.597, 2.114, 0.895], [6.159, 1.573, 3.489], [5.923, 8.813, 10.258], [3.051, 0.331, 0.822], [1.677, 7.195, 2.35], [6.001, 9.982, 7.946], [3.084, 2.503, 9.933], [9.104, 5.975, 6.043], [10.49, 1.883, 5.333], [10.272, 8.991, 9.249], [1.019, 4.108, 9.344], [6.652, 4.251, 3.568], [6.511, 9.567, 3.285], [6.07, 3.03, 1.372], [6.955, 7.54, 6.177], [4.235, 3.428, 3.359], [10.59, 1.334, 2.68], [0.321, 10.061, 4.467], [4.791, 9.052, 5.847], [1.897, 2.001, 7.067], [0.394, 6.46, 8.303], [0.448, 4.132, 6.782], [0.483, 6.016, 4.47], [9.244, 4.148, 3.967], [0.032, 8.495, 6.655], [4.608, 6.592, 6.657], [2.998, 0.209, 8.77], [9.916, 10.471, 0.696], [7.867, 10.445, 9.686], [1.991, 3.29, 4.765], [1.96, 8.08, 4.81], [4.975, 4.718, 8.521], [0.601, 2.199, 0.328], [2.244, 4.297, 1.064], [2.998, 5.651, 4.035], [8.395, 8.197, 0.288], [5.267, 0.797, 9.997], [7.186, 3.72, 9.759], [2.604, 5.352, 7.654], [7.287, 5.308, 7.675], [8.555, 0.517, 3.982], [5.456, 7.219, 4.129], [8.495, 6.343, 3.501]], "Si": [[5.582, 8.273, 2.874], [7.954, 6.581, 6.966], [1.765, 6.747, 3.855], [1.078, 5.0, 8.036], [5.42, 7.576, 5.691], [10.114, 0.842, 4.152], [10.076, 1.436, 1.122], [9.574, 5.652, 4.56], [3.349, 4.127, 4.53], [2.79, 0.671, 7.256], [3.596, 0.961, 10.126], [6.863, 7.645, 0.255], [4.12, 5.161, 7.201], [7.521, 3.307, 0.667], [5.753, 3.029, 2.97], [6.244, 10.226, 9.509], [6.962, 0.296, 4.062], [9.097, 9.531, 10.262], [1.076, 9.166, 5.632], [6.495, 4.997, 9.032], [1.024, 2.832, 5.988], [10.219, 7.854, 8.084], [8.06, 4.835, 3.026], [5.414, 10.382, 6.524], [1.785, 3.299, 10.561]], "Sr": [[2.038, 9.619, 2.289], [3.602, 6.089, 1.435]]}}, "run_times": ["a learned potential's quench at 7 K/ps in LAMMPS, 4 melts to a run, 4 runs (400 atoms): 4,424 to 4,548 s each on 4 vCPUs (AMD EPYC).", "a learned potential's quench of 6 small cells in LAMMPS (79 atoms): 205 s on 4 vCPUs (AMD EPYC).", "r²SCAN relaxation, 6 runs (79 to 80 atoms): 18 to 76 s each on 16 vCPUs (AMD EPYC, Intel Xeon).", "r²SCAN single point, 6 runs (79 to 80 atoms): 7 to 29 s each on 16 vCPUs (AMD EPYC, Intel Xeon).", "HSE06 single point, 6 runs (79 to 80 atoms): 13 to 25 s each on 16 vCPUs (AMD EPYC, Intel Xeon)."]}